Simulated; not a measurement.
{"formula": "La3Y13O24", "space_group": "P1", "property": "elastic stiffness", "method": {"name": "r²SCAN, from the stresses under strains of about 1% with the atoms relaxed, at 0 K", "program": "dft", "known_error": "In our tests of r²SCAN on semiconductors and insulators without moments, the bulk modulus was typically 6% from the measured one (167 crystals), and the shear modulus 4%, mostly too high (57)."}, "notes": ["The constants are the independent ones, in Voigt's notation, with x along a and y in the plane of a and b.", "The first three moduli are a polycrystal's, as Hill's means of Reuss's and Voigt's bounds, and they give the sound speeds and the Debye temperature. The hydrostatic bulk modulus is a single crystal's, in the limit of zero pressure. The minimum conductivity is Cahill's estimate of what vibrations alone would carry in the same solid fully disordered, at high temperature, and isn't the crystal's.", "An elastically stable crystal can still have unstable vibrations.", "The remaining notes are on the crystal's structure and ground state.", "The gap in r²SCAN is typically 20 to 30% too narrow, by our tests."], "structure": {"cell": {"a": 9.263, "b": 9.329, "c": 9.332, "alpha": 109.59, "beta": 109.28, "gamma": 109.35}, "sites": [["La", "1a", 0, 0, 0], ["La", "1a", 0.0277, 0.2178, 0.7434], ["La", "1a", 0.8031, 0.5248, 0.7754], ["Y", "1a", 0.0298, 0.7141, 0.2499], ["Y", "1a", 0.0654, 0.5035, 0.5595], ["Y", "1a", 0.251, 0.4723, 0.2846], ["Y", "1a", 0.2784, 0.2477, 0.5244], ["Y", "1a", 0.2828, 0.7508, 0.0289], ["Y", "1a", 0.315, 0.0319, 0.7738], ["Y", "1a", 0.4907, 0.9922, 0.4887], ["Y", "1a", 0.5254, 0.7843, 0.8089], ["Y", "1a", 0.5292, 0.2795, 0.3062], ["Y", "1a", 0.5603, 0.4986, 0.061], ["Y", "1a", 0.7414, 0.9621, 0.2731], ["Y", "1a", 0.7752, 0.7443, 0.5192], ["Y", "1a", 0.777, 0.2506, 0.036], ["O", "1a", 0.0053, 0.2168, 0.4729], ["O", "1a", 0.0113, 0.491, 0.3025], ["O", "1a", 0.0199, 0.2714, 0.0092], ["O", "1a", 0.0481, 0.9669, 0.7537], ["O", "1a", 0.0521, 0.4916, 0.7968], ["O", "1a", 0.0568, 0.7879, 0.05], ["O", "1a", 0.2348, 0.9761, 0.4935], ["O", "1a", 0.2585, 0.221, 0.2672], ["O", "1a", 0.2725, 0.7852, 0.7898], ["O", "1a", 0.2908, 0.716, 0.2663], ["O", "1a", 0.3218, 0.2912, 0.7936], ["O", "1a", 0.3216, 0.5208, 0.5624], ["O", "1a", 0.5067, 0.7047, 0.0151], ["O", "1a", 0.5075, 0.5187, 0.2849], ["O", "1a", 0.5156, 0.0172, 0.2525], ["O", "1a", 0.5337, 0.2354, 0.0565], ["O", "1a", 0.5392, 0.2655, 0.5557], ["O", "1a", 0.5539, 0.0152, 0.757], ["O", "1a", 0.7268, 0.7386, 0.744], ["O", "1a", 0.7357, 0.9749, 0.5239], ["O", "1a", 0.7688, 0.4758, 0.9984], ["O", "1a", 0.7748, 0.0185, 0.0664], ["O", "1a", 0.8069, 0.5049, 0.5045], ["O", "1a", 0.8188, 0.7588, 0.2952]], "relaxed_in": "r²SCAN", "starting_structure": "a guess, made by putting other elements into another crystal's structure, and relaxing or resizing it with learned potentials"}, "values": {"bulk_modulus_GPa": 141, "shear_modulus_GPa": 59.0, "young_modulus_GPa": 155, "poisson_ratio": 0.32, "elastically_stable": true, "elastic_constants_GPa": {"C11": 218, "C12": 98.9, "C13": 99.9, "C22": 224, "C23": 101, "C33": 227, "C44": 62.5, "C55": 56.5, "C66": 56.3, "C14": -0.3, "C15": -0.4, "C16": -0.3, "C24": 0.2, "C25": -0.1, "C26": -9.7, "C34": 0.0, "C35": 0.3, "C36": 9.6, "C45": 9.6, "C46": -0.2, "C56": 0.0}, "density_g_per_cm3": 5.22, "hydrostatic_bulk_modulus_GPa": 141, "bulk_modulus_bounds_GPa": [141, 141], "shear_modulus_bounds_GPa": [58.3, 59.7], "universal_anisotropy_index": 0.12, "bulk_over_shear_modulus": 2.39, "young_moduli_along_x_y_z_GPa": [158, 159, 161], "linear_compressibilities_along_x_y_z_per_TPa": [2.49, 2.33, 2.27], "longitudinal_sound_speed_km_per_s": 6.49, "transverse_sound_speed_km_per_s": 3.36, "mean_sound_speed_km_per_s": 3.76, "debye_temperature_K": 449, "minimum_lattice_thermal_conductivity_W_per_m_K": 1.2}, "ground_state": {"method": "r²SCAN", "program": "dft", "energy_above_hull_meV_per_atom": 16, "magnetic_order": "none"}, "run_times": {"this_property": ["r²SCAN relaxation in a fixed cell for the elastic constants, 13 runs (40 atoms, 36 k-points): from 62 s (4 steps) to 2.2 min (5 steps) on 16 vCPUs, summing to 16 min."]}}